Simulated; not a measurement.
{"what": "One Ar atom of 50 eV hits Si(100)-(2×1), with one Cl on each dimer atom, along the normal, as an ion from a plasma would", "aimed_at": "point 2 of an evenly scattered sequence", "series": "Other records change one of the energy, the projectile, the angle, the aim and the surface.", "method": "Born–Oppenheimer dynamics on r²SCAN forces from plane-wave PAW DFT in VASP, at a cutoff of 400 eV, with the PAW files Si_GW, H_GW, Cl_h and Ar_GW, the Γ point, Gaussian smearing of 0.08 eV and no dipole correction. Our script moved the atoms by velocity Verlet, with a varying time step. The slab was relaxed in r²SCAN, to forces of 0.03 eV/Å, and starts at rest, with no thermal or zero-point motion. The Ar arrives as a neutral atom with 50 eV far from the surface, and stands for an ion that has been neutralised on its way in. The atoms at the slab's back are on weak springs, with friction and a mass of at least 16 daltons, so that they take up the shock as a deep solid would. Atoms over 6.1 Å to the side of the first contact have a weaker friction, which takes up what would have spread sideways, unless the projectile has touched them or they're off their sites. Spin-polarised states are tried as atoms come loose. They're also tried every 70 steps while a bond is broken. If a trial's state is lower, and the atom or group that gains the moment is loose, that gets the difference back as motion, having been pulled back by too high a state. Otherwise the difference is lost. Whatever comes clear of the slab is taken out of the cell, and its energy is corrected for the rest of its way by calculating it and the slab apart. The run ends 60 fs after the last atom had 1 eV or was on its way out, or at a limit of time or steps. It goes on for up to 510 fs after the hardest collision while a halogen, or a projectile heavier than He, is driven in and most of the energy is potential, since it may then rebound. If a bond has changed, an atom other than H is over 2 Å from its place, or the slab has gained or lost an atom, it's then relaxed with its back held, which is a sudden quench.", "surface": "The slab was cut from the bulk crystal, with 7 atomic layers and an H-capped back. The lowest 2 layers and their H are held. For this impact it was repeated sideways, to 2 times the area and thickened by 2.7 Å of its crystal. The cell is Si₁₄₄Cl₁₆H₃₂, over 236 Å², and 13.6 Å thick. Here only 64 atoms count as its back, and the rest are free.", "known_errors": "This is one trajectory, and no yield or mean. The first collision changes smoothly with the aim and the energy, but what leaves and what damage stays can change wholly with a shift of a few tenths of an Å, as a real surface's vibrations would bring. The surface is undamaged, where one under a plasma is soon disordered. The electrons stay in their ground state, so an ion's neutralisation energy and any heating of the electrons are left out. Along the part of its path that lies no more than 1 Å outside the slab, Lindhard and Scharff's formula puts the projectile's loss to them at 0.9 eV (2% of its energy), which is only a rough guide for so slow an atom. The usual cells' sizes and frictions were tested with the learned potential NEP89 and a ZBL repulsion, on 780 impacts of Ar at 25 to 75 eV on 13 surfaces, against cells of about 800 to 1,500 atoms, which for the amorphous ones were wider but no deeper. The projectile's fate was the same in 97%, and the energy that it kept differed by a mean 0.4% of the impact's. Where either cell lost an atom off its top, both lost as many in about 70%. The counts of broken bonds differed by 28% of their mean. This sort of impact hasn't been checked against measurements.", "depths": "Depths count down from the host's top, which is the highest atom of its own elements in the slab at rest, outside any loose molecule, and are negative above that. Bonds are judged by distance.", "first_atoms_near_the_line_of_flight_in_r²SCAN": [{"atom": "Cl", "depth_Å": -1.94, "off_the_line_by_Å": 0.51, "bonded_to": "1 Si", "its_shortest_bond_Å": 2.06, "Bader_charge_e": -0.74}, {"atom": "Si", "depth_Å": 0.0, "off_the_line_by_Å": 0.27, "bonded_to": "3 Si and 1 Cl", "its_shortest_bond_Å": 2.06, "Bader_charge_e": 0.73}, {"atom": "Si", "depth_Å": 1.21, "off_the_line_by_Å": 1.79, "bonded_to": "4 Si", "its_shortest_bond_Å": 2.35}, {"atom": "Si", "depth_Å": 4.02, "off_the_line_by_Å": 1.42, "bonded_to": "4 Si", "its_shortest_bond_Å": 2.33}], "outcome_in_r²SCAN": "The Ar is reflected, and keeps 2.02 eV (4.0% of its energy). Nothing else leaves within 406 fs. Once relaxed, atoms of the slab that have moved by over 1 Å: 2 Cl (the deepest began 1.9 Å above the host's top). The furthest move is 8.54 Å. Bonds between its remaining atoms that are broken: 2 Si–Cl and 1 Si–Si. New ones: 3 Si–Cl (2.13 to 2.28 Å).", "the_trajectory_in_r²SCAN": {"fs": 406, "steps": 189, "the_projectile's_greatest_depth_Å": -1.24, "its_closest_approaches_Å": {"Cl": 1.4, "Si": 2.27}, "falls_to_a_lower_electronic_state": ["0.03 eV at 74 fs"], "what_came_clear": [{"what": "Ar", "through": "the top", "clear_after_fs": 262, "kinetic_energy_far_away_eV": 2.02, "degrees_from_the_normal": 32, "turned_by_degrees": 148, "cost_of_the_rest_of_its_way_when_taken_out_eV": 0.01}], "greatest_kinetic_energy_of_one_of_the_slab's_atoms_eV": {"Si": {"in_the_trajectory": 7.75, "from_a_head-on_collision_of_two_free_atoms": 48.48}, "Cl": {"in_the_trajectory": 33.32, "from_a_head-on_collision_of_two_free_atoms": 49.82}}, "where_the_energy_is_at_the_end_eV": {"the_motion_of_all_that_left": 2.02, "the_motion_of_all_that_stayed": 12.95, "potential_energy": 19.24, "taken_up_by_friction": 15.61, "lost_in_changes_of_electronic_state": 0.03, "lost_by_the_total's_error": 0.14}, "some_steps": {"columns": ["fs", "the projectile's depth, Å", "its kinetic energy, eV", "its nearest atom, Å", "the slab's kinetic energy, eV", "the potential energy, eV"], "rows": [[0.8, -5.56, 50.01, "Cl 3.66", 0.0, -0.01], [5.0, -4.91, 49.93, "Cl 3.01", 0.0, 0.08], [9.2, -4.26, 48.85, "Cl 2.38", 0.01, 1.14], [13.5, -3.61, 41.97, "Cl 1.78", 0.35, 7.67], [18.7, -2.99, 19.02, "Cl 1.40", 8.32, 22.86], [27.9, -2.51, 9.47, "Cl 2.30", 35.2, 5.3], [37.6, -2.22, 8.33, "Cl 2.45", 36.86, 4.8], [62.5, -1.67, 4.35, "Si 2.51", 32.48, 13.12], [142.2, -1.64, 1.39, "Si 3.07", 11.7, 33.52], [208.2, -3.15, 1.96, "Si 3.54", 12.75, 29.04], [250.2, -4.25, 2.03, "Si 3.93", 14.94, 24.92], [292.0, null, null, null, 15.39, 22.1], [376.0, null, null, null, 12.72, 20.75]]}}, "the_hardest_collision": {"about": "The step with the greatest force on the projectile, before anything had left. Its potential energy counts from the slab at rest and the projectile far away, and is a single point in each method on r²SCAN's structures. ", "fs": 18.7, "depth_Å": -2.99, "nearest_atom": "Cl", "distance_Å": 1.4, "r²SCAN_force_eV_per_Å": 61.8, "the_projectile's_kinetic_energy_eV": 19.02, "potential_energy_eV": {"r²SCAN": 22.86, "r²SCAN+rVV10": 22.71, "PBEsol": 21.72, "RPBE": 22.85}, "the_methods'_spread": "1.14 eV, which is 2% of the impact's energy"}, "afterwards": {"about": "The slab was relaxed in r²SCAN to forces of 0.03 eV/Å, which can leave a few tenths of an eV of strain. The lasting energy is that of this slab, and of each atom or group that was taken out, relaxed and at rest, over the untouched slab's and the free projectile's. The other methods' are single points on r²SCAN's structures. One k-point couples the damage to its periodic images, so each method's value includes +0.28 eV, by which a shifted 2×2 mesh changes r²SCAN's on the same structures.", "lasting_energy_eV (negative is downhill)": {"r²SCAN": 6.78, "r²SCAN+rVV10": 6.62, "PBEsol": 5.66, "RPBE": 6.75}, "methods_on_its_sign": "they agree", "starting_places_with_no_like_atom_within_1_Å": "2 Cl", "the_furthest_moves_of_over_1_Å": ["Cl from 0.22 -0.47 1.94 to 3.34 -4.61 -4.84", "Cl from -2.48 2.23 1.93 to -4.91 2.41 0.98"]}, "starting_structure": {"about": "36 atoms at and beneath the first contact, relaxed in r²SCAN. All places are in Cartesian Å, with x and y from the aim, and z from the host's top. The line of flight crosses x = y = 0 at z = 3.93.", "cell": [[10.872, 10.872, 0.0], [-10.872, 10.872, 0.0], [0.0, 0.0, 27.6]], "r²SCAN_gap_on_these_k-points_eV": 1.22, "atoms": ["Cl 0.22 -0.47 1.94", "Cl 2.93 2.25 1.94", "Cl -2.50 -3.18 1.94", "Cl -2.48 2.23 1.93", "Cl 2.96 -3.20 1.93", "Cl 0.24 4.95 1.93", "Cl -5.20 -0.49 1.93", "Cl 5.67 -0.49 1.93", "Si -0.27 0.02 0.00", "Si 2.44 2.74 0.00", "Si -2.99 -2.69 0.00", "Si -1.98 1.74 0.00", "Si 0.73 4.45 0.00", "Si -4.70 -0.98 0.00", "Si 3.45 -3.70 0.00", "Si 1.52 0.95 -1.21", "Si -1.20 -1.77 -1.21", "Si 4.24 3.66 -1.21", "Si -3.91 -4.49 -1.21", "Si -1.06 3.53 -1.21", "Si -3.78 0.81 -1.21", "Si 4.37 -1.90 -1.21", "Si 1.66 -4.62 -1.21", "Si 2.95 -0.48 -2.45", "Si 0.23 -3.19 -2.45", "Si -2.49 4.96 -2.45", "Si -5.21 2.24 -2.45", "Si 0.23 2.24 -2.69", "Si -2.48 -0.48 -2.69", "Si 1.59 -1.84 -3.84", "Si 4.31 0.88 -3.84", "Si -1.13 -4.56 -3.84", "Si -1.12 0.88 -4.02", "Si 1.59 3.59 -4.02", "Si -3.84 -1.84 -4.02", "Si 0.26 -0.51 -5.29"]}, "run_times": ["r²SCAN relaxation in VASP (192 atoms): 1,309 s on 32 vCPUs (AMD EPYC).", "single points of a free atom or molecule in VASP, in several spin states (r²SCAN) (1 atoms): 32 s on 16 vCPUs (AMD EPYC).", "a leg of a r²SCAN trajectory in VASP, 6 runs (193 atoms): 3,362 to 7,510 s each on 32 vCPUs (AMD EPYC, Intel Xeon).", "r²SCAN relaxation in VASP, after an impact (192 atoms): 2,637 s on 32 vCPUs (AMD EPYC).", "single points in VASP (r²SCAN, r²SCAN+rVV10, PBEsol, RPBE), 3 runs (192 to 193 atoms): 285 to 1,064 s each on 32 vCPUs (AMD EPYC).", "single points of a free atom or molecule in VASP, in several spin states (r²SCAN, r²SCAN+rVV10, PBEsol, RPBE) (1 atoms): 54 s on 16 vCPUs (AMD EPYC).", "single point in VASP (r²SCAN), 2 runs (192 atoms): 791 to 911 s each on 32 vCPUs (AMD EPYC, Intel Xeon).", "r²SCAN single point in VASP, with Bader's charges by critic2 (192 atoms): 836 s on 32 vCPUs (Intel Xeon)."]}